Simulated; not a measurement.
{"formula": "Mo12Ge3Si", "space_group": "Pmmm", "property": "orbital make-up of the electronic states", "method": {"name": "r²SCAN, with Löwdin's projections of the states", "program": "our DFT code", "known_error": "In our tests on 61 crystals, our DFT code and VASP agreed within 0.05 eV on a centre and 1 point on a share nine times in ten, but another choice of orbitals often changes a share by 10 to 60% of itself, and typically moves a centre by 0.1 eV, or by 0.3 for an early metal's d and 0.7 for a metal's p."}, "notes": ["Our DFT code projects the states on free atoms' orbitals, made orthogonal by Löwdin's method, and our own script averages over energy, so counts and shares are approximate.", "A shell's centre is the mean energy of the middle 80% of its filled states, over all its element's atoms, and its marks are the means around their 10% and 90% points. Its count includes its share of the bonds, so a formally empty shell has one too.", "Energies are from the Fermi level, and states are counted down to −17 eV. A shell may have gaps between its marks, so its centre is a mean and needn't be a level. Weight in a distant band can pull a mark far out, and the centre too.", "Densities of states are of both spins, and are converged to about 5%, except beside narrow peaks and in dips. Those at the Fermi level are averaged over about 0.1 eV, so beside a steep edge they take in its tail.", "The rest of the states lies in shells that aren't named, such as most elements' outer s, or in no orbital, as between the atoms. Most metals' empty p shells aren't projected on, so their neighbours' counts and shares take in part of that weight."], "values": {"filled_shells": {"Mo 4d": {"electrons_per_atom": 5.3, "centre_eV": -3.11, "lower_mark_eV": -5.6, "upper_mark_eV": -1.0}, "Ge 4s": {"electrons_per_atom": 1.2, "centre_eV": -10.41, "lower_mark_eV": -11.0, "upper_mark_eV": -6.9}, "Ge 4p": {"electrons_per_atom": 2.9, "centre_eV": -4.52, "lower_mark_eV": -6.2, "upper_mark_eV": -1.8}, "Si 3p": {"electrons_per_atom": 2.8, "centre_eV": -4.45, "lower_mark_eV": -6.1, "upper_mark_eV": -1.7}}, "states_at_the_fermi_level_per_eV_per_atom": 0.47, "mean_states_per_eV_per_atom_in_ranges_from_the_fermi_level": {"−1.5 to 0 eV": 0.46, "−0.3 to 0 eV": 0.47, "0 to 0.3 eV": 0.48, "0 to 1.5 eV": 0.7}, "shares_at_the_fermi_level_percent": {"Mo 4d": 89, "Ge 4p": 4, "Si 3p": 1, "the rest": 5}, "states_at_the_fermi_level_per_eV_per_atom_of_its_element": {"Mo 4d": 0.56, "Ge 4s": 0.009, "Ge 4p": 0.11, "Si 3p": 0.11}}, "structure": {"cell": {"a": 4.921, "b": 4.923, "c": 9.843}, "sites": [["Mo", "2m", 0, 0.2503, 0], ["Mo", "2n", 0, 0.2518, 0.5], ["Mo", "2s", 0.5, 0, 0.1253], ["Mo", "2s", 0.5, 0, 0.3762], ["Mo", "4x", 0.2514, 0.5, 0.2524], ["Ge", "1f", 0.5, 0.5, 0], ["Ge", "2q", 0, 0, 0.2502], ["Si", "1h", 0.5, 0.5, 0.5]], "relaxed_in": "r²SCAN", "starting_structure": "a guess, made by putting other elements into another crystal's structure, and relaxing or resizing it with learned potentials"}, "ground_state": {"method": "r²SCAN", "program": "our DFT code", "energy_above_hull_meV_per_atom": 0, "magnetic_order": "none"}, "notes_on_the_results": {"notes": ["Within 1.5 eV of the Fermi level the density of states, per eV and atom and averaged over about 0.1 eV, is highest (1.54) at the lower end of that range. Within 1.5 eV of the Fermi level it is lowest (0.25) at −1.10 eV."]}, "run_times": {"this_property": ["Our DFT code, r²SCAN single point with density of states (16 atoms, 196 k-points, 1,372-point k-mesh for the density of states): 29 s on 16 vCPUs (AMD EPYC)."]}}